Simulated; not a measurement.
{"formula": "Rb2Tl2PdO6", "space_group": "C2/m", "property": "orbital make-up of the electronic states", "method": {"name": "r²SCAN, with Löwdin's projections of the states", "program": "our DFT code", "known_error": "In our tests on 61 crystals, our DFT code and VASP agreed within 0.05 eV on a centre and 1 point on a share nine times in ten, but another choice of orbitals often changes a share by 10 to 60% of itself, and typically moves a centre by 0.1 eV, or by 0.3 for an early metal's d and 0.7 for a metal's p."}, "notes": ["Our DFT code projects the states on free atoms' orbitals, made orthogonal by Löwdin's method, and our own script averages over energy, so counts and shares are approximate.", "A shell's centre is the mean energy of the middle 80% of its filled states, over all its element's atoms, and its marks are the means around their 10% and 90% points. Its count includes its share of the bonds, so a formally empty shell has one too.", "What a shell has below the lowest energy that is counted, as in the 2s bands of N, O and F, is left out, so its count can be short.", "Energies are from the valence-band top, and states are counted down to −12 eV, or −17 for Rb 4p and Tl 6s. A shell may have gaps between its marks, so its centre is a mean and needn't be a level. Weight in a distant band can pull a mark far out, and the centre too.", "The shares of the highest filled and the lowest empty state are means over any states that are degenerate with them. Those within 0.3 eV can differ, since a flatter band nearby can outweigh that state.", "These states are calculated without spin–orbit coupling, which would split Rb 4p and Tl 6p.", "The remaining notes are on the crystal's structure and ground state.", "In our tests on compounds of Rh, Ir, Pd, Pt or Au with oxygen or a halogen, the gap in r²SCAN was typically 30 to 50% narrower than HSE06's, which may itself be too wide."], "caution": "Some of these results are doubtful; see the notes after them.", "values": {"filled_shells": {"Rb 4p": {"electrons_per_atom": 5.9, "centre_eV": -10.03, "lower_mark_eV": -10.8, "upper_mark_eV": -9.5}, "Tl 6s": {"electrons_per_atom": 0.9, "centre_eV": -4.95, "lower_mark_eV": -5.9, "upper_mark_eV": -2.2}, "Tl 6p": {"electrons_per_atom": 0.7, "centre_eV": -2.89, "lower_mark_eV": -6.4, "upper_mark_eV": -0.8}, "Pd 4d": {"electrons_per_atom": 7.9, "centre_eV": -3.39, "lower_mark_eV": -5.2, "upper_mark_eV": -0.5}, "O 2p": {"electrons_per_atom": 4.9, "centre_eV": -2.14, "lower_mark_eV": -5.2, "upper_mark_eV": -0.4}}, "shares_within_0.3_eV_of_the_valence_band_top_percent": {"O 2p": 73, "Pd 4d": 21, "Tl 6p": 1, "the rest": 5}, "shares_within_0.3_eV_of_the_conduction_band_bottom_percent": {"O 2p": 37, "Tl 6s": 18, "Pd 4d": 5, "Tl 6p": 1, "the rest": 40}, "shares_of_the_highest_filled_state_percent": {"O 2p": 74, "Pd 4d": 21, "the rest": 5}, "shares_of_the_lowest_empty_state_percent": {"O 2p": 32, "Tl 6s": 16, "Pd 4d": 5, "the rest": 46}}, "structure": {"cell": {"a": 5.802, "b": 9.887, "c": 6.755, "beta": 106.86}, "sites": [["Rb", "4g", 0, 0.1696, 0], ["Tl", "4h", 0, 0.3348, 0.5], ["Pd", "2c", 0, 0, 0.5], ["O", "4i", 0.2365, 0, 0.3324], ["O", "8j", 0.2047, 0.149, 0.669]], "relaxed_in": "r²SCAN", "starting_structure": "a guess, made by putting other elements into another crystal's structure, and relaxing or resizing it with learned potentials"}, "ground_state": {"method": "r²SCAN", "program": "our DFT code", "energy_above_hull_meV_per_atom": 0, "magnetic_order": "none"}, "notes_on_the_results": {"notes": ["The highest energy at which Rb 4p holds most of the states is −9.43 eV, with no empty range between that and the next filled states.", "The rest of the states lies in shells that aren't named, such as most elements' outer s, or in no orbital, as between the atoms. At the conduction-band bottom it is so large that the named shells are a poor description. Most metals' empty p shells aren't projected on, so their neighbours' counts and shares take in part of that weight."]}, "run_times": {"this_property": ["Our DFT code, r²SCAN single point with density of states (11 atoms, 100 k-points, 1,296-point k-mesh for the density of states): 36 s on 16 vCPUs (Intel Xeon)."]}}